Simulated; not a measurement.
{"material": "I4₁/a SrZnF₄(001) on Fdd2 TiP₂S₆(100)", "family": "junctions of semiconductors and insulators", "design": {"substrate": "TiP2S6", "film": "SrZnF4", "fit": 1}, "method": "One abrupt interface between two stoichiometric slabs in vacuum, at 0 K, with the film strained to the substrate. Indices are on the axes of each space group's standard setting. Each crystal was relaxed beforehand in r²SCAN+rVV10 in VASP. The learned potential PET-MAD ranked its faces and endings, and with D3 chose the arrangement, and but for magnetic metals and some other magnets set the film's thinning and inner displacements and each slab's far face, which DFT holds as they are. r²SCAN+rVV10 in our DFT code (PAW, 480 eV, dipole correction) relaxed up to 6 Å on each side of the interface, and the same atoms of each slab alone, for up to three pairs of endings. The values are those of the pair with the highest work of separation less the cost of its two cuts, which is the potential's less what the bare slabs gain in DFT. Band edges are those of the unstrained bulk crystals in HSE06, plus any spin–orbit shift from r²SCAN in VASP, lined up by the atoms' potentials in each slab's middle, and followed to the interface along any field there.", "check_against_measurements": {"summary": "The valence offsets were compared with published measurements on 103 pairs, whatever face was measured, and the conduction offsets on 40, many of them derived from measured gaps. They were 0.91 and 0.93 eV off (root mean square). Half of the valence offsets were within 0.38 eV, but 19 missed by over 1 eV, and the worst by 3.9 eV. Sorted afterwards, those with a face that is said to be made neutral by a partly filled plane, or with a warning of a field, did no better than predicting no change, and those with a gap of over 6 eV were about 1.2 eV off. The work and the dipole are unchecked. About a fifth of the library was added after this comparison: most of its magnets, ordered alloys and semimetals, every crystal of over 24 atoms, and those with Pr, Nd or a noble gas.", "properties": {"valence offset": {"bar": "missed, with a mean error in a change of 0.92 eV, against a bar of 0.35 and 1.76 for predicting no change", "least_change_taken_as_resolved": "0.95 eV"}, "conduction offset": {"bar": "missed, with a mean error in a change of 0.70 eV, against a bar of 0.35 and 1.42 for predicting no change", "least_change_taken_as_resolved": "0.95 eV"}}}, "known_limit": "Our DFT code often warns that a k-mesh, which is shifted off Γ, lacks the crystal's symmetry. For 107 bulk crystals with that warning, the HSE06 gaps were within 0.1 eV of VASP's. Its effect on the slabs is untested.", "warnings": ["Nothing tests how far the two crystals would react in time, or whether this interface could be grown. Other faces, endings or oxygen contents can give very different values."], "caution": "Some of these results are doubtful; see the notes after them.", "substrate": {"formula": "TiP2S6", "space_group": "Fdd2", "lattice_lengths_A": [7.633, 11.07, 21.064], "face": "(100)", "cells_in_the_ending": 1, "outer_planes_before_relaxing": "S₂, P at 1.2 Å, TiS₄ at 2.0 Å, P₂ at 3.0 Å (the cut goes through a plane of TiS₆, and leaves it partly filled, with S₂)", "on_the_relaxed_bare_face": "each element's outermost atom lies at a depth of 0.0 Å for S, 1.1 Å for P and 2.2 Å for Ti", "hse06_gap_eV": 2.33, "r2scan_rvv10_gap_without_spin_orbit_coupling_eV": 1.57, "spin_orbit_coupling_included": false, "bare_ionisation_energy_eV": 7.03, "bare_electron_affinity_eV": 4.71}, "film": {"formula": "SrZnF4", "space_group": "I4_1/a", "lattice_lengths_A": [5.427, 5.427, 11.55], "face": "(001)", "cells_in_the_ending": 1, "outer_planes_before_relaxing": "F₂, SrZn at 1.0 Å, F₂ at 2.0 Å, F₂ at 2.9 Å", "on_the_relaxed_bare_face": "each element's outermost atom lies at a depth of 0.0 Å for F, 0.9 Å for Zn and 0.9 Å for Sr", "note": "The lattice lengths are the unstrained crystal's, and the bare levels the strained film's.", "hse06_gap_eV": 7.66, "r2scan_rvv10_gap_without_spin_orbit_coupling_eV": 5.89, "spin_orbit_coupling_included": true, "bare_ionisation_energy_eV": 9.99, "bare_electron_affinity_eV": 2.34}, "fit": "4 cells of SrZnF₄(001) on 1 of TiP₂S₆(100), with [010] along [010], in 116.6 Å² and 258 atoms; the film is strained by +2.0% and −3.0% in the plane and +0.7% along its normal", "values": {"valence_offset_eV": -2.69, "conduction_offset_eV": 2.64, "work_of_separation_J_per_m2": 0.15, "shortest_distance_across_A": 2.85, "interface_dipole_eV": 0.27, "alignment": "straddling (type I), with the lower conduction edge in TiP₂S₆ and the higher valence edge in TiP₂S₆"}, "standard_errors": {}, "definitions": {"valence_offset_eV": "The film's valence edge less the substrate's.", "conduction_offset_eV": "The film's conduction edge less the substrate's.", "work_of_separation_J_per_m2": "The energy to part the interface into two relaxed slabs, with the film still strained.", "shortest_distance_across_A": "The shortest distance between an atom of the substrate and one of the film.", "interface_dipole_eV": "How far joining raises the film's levels against the substrate's, from where a common vacuum level puts them."}, "search": ["the learned potential PET-MAD, with D3's dispersion, relaxed 32 placings, and has a work of separation of 0.16 J/m² for this one", "TiP₂S₆ ends, before relaxing and in one cell of its face, in S₂, P at 1.2 Å, TiS₄ at 2.0 Å, P₂ at 3.0 Å (the cut goes through a plane of TiS₆, and leaves it partly filled, with S₂)", "SrZnF₄ ends, before relaxing and in one cell of its face, in F₂, SrZn at 1.0 Å, F₂ at 2.0 Å, F₂ at 2.9 Å"], "other_endings": [], "bonding": "shortest distance across 2.85 Å (F–S, the film's atom first); contacts within 1.17 times their covalent radii and 0.7 Å of both atoms' shortest: Sr–S 1.7 per nm² at 3.15–3.17 Å", "structure": {"cell_A": [[11.07, 0.0, 0.0], [-5.535, 10.532, 0.0], [0.0, 0.0, 56.0]], "symbols": "S S P S S Ti S S P P S S S Ti S S S P P S S S Ti S S S P P S S S Ti S S S P P S S S Ti S S S P P S S S Ti S S S P P S S S Ti S S S P P S S S Ti S S S P P S S S Ti S S S P P S S Ti S S P S S F F Sr Zn F F F F Sr Zn F F F F Sr Zn F F F F Sr Zn F F F F Sr Zn F F F F Sr Zn F F F F Sr Zn F F F F Sr Zn F F F F Sr Zn F F F F Sr Zn F F F F Sr Zn F F F F Sr Zn F F F F Sr Zn F F F F Sr Zn F F F F Sr Zn F F F F Sr Zn F F F F Sr Zn F F F F Sr Zn F F F F Sr Zn F F F F Sr Zn F F F F Sr Zn F F F F Sr Zn F F F F Sr Zn F F F F Sr Zn F F F F Sr Zn F F F F Sr Zn F F F F Sr Zn F F F F Sr Zn F F", "substrate_atoms": 90, "positions_from_the_learned_potential_A": [[7.41, 0.26, 7.32], [8.14, 3.62, 7.59], [7.43, 1.81, 8.42], [5.14, 5.65, 8.85], [5.78, 2.41, 9.47], [7.09, 4.41, 9.48], [-0.29, 1.65, 9.34], [5.67, 8.95, 9.2], [8.92, 1.78, 10.11], [5.96, 7.12, 9.96], [8.62, 3.55, 11.11], [2.42, 0.29, 10.9], [-3.23, 6.52, 10.42], [11.05, 0.0, 11.09], [2.9, 7.03, 11.31], [8.65, 0.18, 11.3], [2.54, 3.62, 11.22], [4.83, 7.13, 11.88], [2.09, 1.85, 12.12], [5.47, 8.81, 12.82], [0.33, 5.54, 12.87], [0.23, 1.64, 12.89], [2.75, 5.27, 12.99], [5.33, 1.66, 13.12], [5.2, 5.48, 12.97], [0.22, 8.88, 13.14], [3.46, 1.86, 13.85], [0.7, 7.12, 14.06], [3.02, 3.61, 14.77], [7.96, 0.27, 14.79], [2.56, 6.91, 14.81], [5.54, 0.01, 14.91], [-2.56, 6.91, 15.01], [3.11, 0.27, 15.03], [8.05, 3.61, 15.05], [-0.7, 7.12, 15.76], [7.61, 1.86, 15.97], [-0.25, 8.88, 16.68], [5.88, 5.54, 16.7], [5.75, 1.64, 16.72], [-2.77, 5.27, 16.82], [-0.21, 1.64, 16.92], [-0.34, 5.54, 16.94], [5.79, 8.88, 16.96], [9.0, 1.86, 17.67], [6.23, 7.12, 17.88], [8.56, 3.61, 18.59], [2.43, 0.27, 18.6], [-2.98, 6.91, 18.63], [0.0, 0.01, 18.73], [2.98, 6.91, 18.83], [8.64, 0.27, 18.85], [2.51, 3.61, 18.87], [4.84, 7.12, 19.58], [2.07, 1.86, 19.78], [5.28, 8.88, 20.49], [0.34, 5.54, 20.51], [0.21, 1.64, 20.54], [2.77, 5.27, 20.64], [5.32, 1.64, 20.73], [5.19, 5.54, 20.76], [0.25, 8.88, 20.78], [3.46, 1.86, 21.49], [0.7, 7.12, 21.7], [2.99, 3.61, 22.4], [7.98, 0.16, 22.62], [2.58, 6.94, 22.41], [5.52, 0.0, 22.55], [-2.51, 6.87, 22.65], [3.11, 0.28, 22.69], [8.34, 3.45, 22.76], [-0.67, 7.13, 23.44], [7.64, 1.8, 23.73], [-0.27, 8.9, 24.33], [5.92, 5.32, 24.06], [5.7, 1.73, 24.28], [8.32, 5.22, 24.43], [-0.41, 1.19, 25.11], [-0.34, 5.59, 24.69], [5.84, 8.74, 24.36], [8.81, 1.83, 25.63], [6.05, 6.91, 25.28], [8.54, 3.69, 26.34], [-3.23, 6.79, 26.22], [4.3, 9.62, 26.01], [2.84, 7.79, 25.73], [8.03, 0.44, 26.86], [4.36, 6.92, 26.77], [5.21, 8.55, 27.82], [3.94, 5.25, 27.63], [2.9, 5.9, 48.68], [-0.01, 2.67, 48.68], [1.45, 4.28, 47.69], [-1.32, 6.92, 47.8], [3.27, 2.99, 46.76], [-0.38, 5.58, 46.77], [2.34, 5.57, 45.78], [0.56, 3.01, 45.77], [4.21, 4.29, 44.84], [1.45, 1.65, 44.76], [2.86, 2.52, 43.8], [0.03, 6.06, 43.8], [0.06, 3.43, 42.91], [2.83, 5.15, 42.91], [-1.32, 6.92, 41.89], [1.45, 4.29, 41.91], [0.52, 5.62, 40.88], [2.38, 2.96, 40.88], [-0.39, 2.96, 40.0], [3.28, 5.62, 40.0], [1.45, 6.92, 38.99], [-1.32, 4.29, 38.97], [0.06, 5.15, 37.97], [2.83, 3.43, 37.97], [2.83, 6.06, 37.09], [0.06, 2.52, 37.09], [1.45, 4.29, 36.07], [-1.32, 6.92, 36.09], [3.28, 2.98, 35.06], [-0.39, 5.59, 35.06], [2.34, 5.6, 34.16], [0.57, 2.98, 34.15], [4.17, 4.3, 33.17], [1.46, 1.63, 33.08], [2.87, 2.54, 32.17], [-0.02, 6.1, 32.15], [0.05, 3.4, 31.18], [2.74, 5.22, 31.24], [-1.44, 6.94, 30.23], [1.39, 4.36, 30.14], [0.2, 5.51, 29.24], [2.49, 3.07, 29.28], [-2.64, 5.9, 48.68], [5.53, 2.67, 48.68], [6.98, 4.28, 47.69], [4.21, 6.92, 47.8], [8.81, 2.99, 46.76], [5.16, 5.58, 46.77], [7.88, 5.57, 45.78], [6.09, 3.01, 45.77], [-1.32, 4.29, 44.84], [6.98, 1.65, 44.76], [8.39, 2.52, 43.8], [5.57, 6.06, 43.8], [5.59, 3.43, 42.91], [-2.7, 5.15, 42.91], [4.22, 6.92, 41.89], [6.98, 4.29, 41.91], [6.05, 5.62, 40.88], [7.91, 2.96, 40.88], [5.15, 2.96, 40.0], [-2.25, 5.62, 40.0], [6.98, 6.92, 38.99], [4.22, 4.29, 38.97], [5.6, 5.15, 37.97], [8.36, 3.43, 37.97], [-2.71, 6.06, 37.09], [5.6, 2.52, 37.09], [6.98, 4.29, 36.07], [4.22, 6.92, 36.09], [8.82, 2.98, 35.06], [5.15, 5.59, 35.06], [7.93, 5.6, 34.18], [6.07, 3.03, 34.12], [-1.28, 4.27, 33.18], [6.98, 1.65, 33.15], [8.39, 2.5, 32.19], [5.53, 6.09, 32.25], [5.44, 3.56, 31.05], [-2.65, 5.16, 31.34], [4.22, 6.9, 30.32], [6.99, 4.4, 30.28], [6.44, 6.06, 29.57], [7.95, 3.06, 29.36], [2.9, 0.63, 48.68], [5.53, 7.94, 48.68], [-4.09, 9.55, 47.69], [9.75, 1.65, 47.8], [-2.26, 8.26, 46.76], [10.69, 0.31, 46.77], [2.34, 0.3, 45.78], [6.09, 8.28, 45.77], [-1.32, 9.55, 44.84], [6.98, 6.92, 44.76], [-2.68, 7.79, 43.8], [0.03, 0.79, 43.8], [5.59, 8.69, 42.91], [-2.7, 10.42, 42.91], [9.75, 1.65, 41.89], [-4.09, 9.55, 41.91], [0.52, 0.35, 40.88], [-3.16, 8.22, 40.88], [5.15, 8.22, 40.0], [3.28, 0.35, 40.0], [1.45, 1.65, 38.99], [4.22, 9.55, 38.97], [-5.47, 10.42, 37.97], [-2.71, 8.69, 37.97], [2.83, 0.79, 37.09], [5.6, 7.78, 37.09], [-4.09, 9.55, 36.07], [9.75, 1.65, 36.09], [-2.25, 8.25, 35.06], [10.68, 0.32, 35.06], [2.36, 0.33, 34.17], [6.07, 8.27, 34.16], [-1.34, 9.57, 33.16], [6.99, 6.92, 33.16], [-2.74, 7.83, 32.14], [-0.03, 0.83, 32.17], [5.57, 8.71, 31.21], [2.73, 0.02, 31.32], [9.7, 1.69, 30.24], [-4.1, 9.6, 30.24], [0.38, 0.35, 29.27], [-2.82, 8.63, 29.25], [8.43, 0.63, 48.68], [-0.01, 7.94, 48.68], [1.45, 9.55, 47.69], [4.21, 1.65, 47.8], [3.27, 8.26, 46.76], [5.16, 0.31, 46.77], [7.88, 0.3, 45.78], [0.56, 8.28, 45.77], [4.21, 9.55, 44.84], [1.45, 6.92, 44.76], [2.86, 7.79, 43.8], [5.57, 0.79, 43.8], [0.06, 8.69, 42.91], [2.83, 10.42, 42.91], [4.22, 1.65, 41.89], [1.45, 9.55, 41.91], [6.05, 0.35, 40.88], [2.38, 8.22, 40.88], [-0.39, 8.22, 40.0], [8.82, 0.35, 40.0], [6.98, 1.65, 38.99], [-1.32, 9.55, 38.97], [0.06, 10.42, 37.97], [2.83, 8.69, 37.97], [8.36, 0.79, 37.09], [0.06, 7.78, 37.09], [1.45, 9.55, 36.07], [4.22, 1.65, 36.09], [3.28, 8.25, 35.06], [5.15, 0.32, 35.06], [7.89, 0.31, 34.16], [0.53, 8.28, 34.14], [4.21, 9.56, 33.17], [1.42, 6.92, 33.11], [2.86, 7.79, 32.2], [5.53, 0.87, 32.17], [-0.04, 8.69, 31.2], [2.81, 10.45, 31.19], [4.17, 1.66, 30.24], [1.4, 9.54, 30.22], [5.9, 0.29, 29.29], [2.41, 8.21, 29.35]], "relaxed_positions_A": [[7.41, 0.26, 7.32], [8.14, 3.62, 7.59], [7.43, 1.81, 8.42], [5.14, 5.65, 8.85], [5.78, 2.41, 9.47], [7.09, 4.41, 9.48], [-0.29, 1.65, 9.34], [5.67, 8.95, 9.2], [8.92, 1.78, 10.11], [5.96, 7.12, 9.96], [8.62, 3.55, 11.11], [2.42, 0.29, 10.9], [-3.23, 6.52, 10.42], [11.05, 0.0, 11.09], [2.9, 7.03, 11.31], [8.65, 0.18, 11.3], [2.54, 3.62, 11.22], [4.83, 7.13, 11.88], [2.09, 1.85, 12.12], [5.47, 8.81, 12.82], [0.33, 5.54, 12.87], [0.23, 1.64, 12.89], [2.75, 5.27, 12.99], [5.33, 1.66, 13.12], [5.2, 5.48, 12.97], [0.22, 8.88, 13.14], [3.46, 1.86, 13.85], [0.7, 7.12, 14.06], [3.02, 3.61, 14.77], [7.96, 0.27, 14.79], [2.56, 6.91, 14.81], [5.54, 0.01, 14.91], [-2.56, 6.91, 15.01], [3.11, 0.27, 15.03], [8.05, 3.61, 15.05], [-0.7, 7.12, 15.76], [7.61, 1.86, 15.97], [-0.25, 8.88, 16.68], [5.88, 5.54, 16.7], [5.75, 1.64, 16.72], [-2.77, 5.27, 16.82], [-0.21, 1.64, 16.92], [-0.34, 5.54, 16.94], [5.79, 8.88, 16.96], [9.0, 1.86, 17.67], [6.23, 7.12, 17.88], [8.56, 3.61, 18.59], [2.43, 0.27, 18.6], [-2.98, 6.91, 18.63], [0.0, 0.01, 18.73], [2.98, 6.91, 18.83], [8.64, 0.27, 18.85], [2.51, 3.61, 18.87], [4.84, 7.12, 19.58], [2.07, 1.86, 19.78], [5.28, 8.88, 20.49], [0.34, 5.54, 20.51], [0.21, 1.64, 20.54], [2.77, 5.27, 20.64], [5.32, 1.64, 20.73], [5.19, 5.54, 20.76], [0.25, 8.88, 20.78], [3.46, 1.86, 21.49], [0.7, 7.12, 21.7], [3.0, 3.62, 22.4], [8.0, 0.14, 22.65], [2.58, 6.92, 22.41], [5.53, 0.02, 22.56], [-2.53, 6.86, 22.63], [3.11, 0.29, 22.7], [8.31, 3.45, 22.76], [-0.69, 7.12, 23.42], [7.66, 1.8, 23.74], [-0.29, 8.9, 24.32], [5.91, 5.3, 24.05], [5.7, 1.72, 24.29], [8.31, 5.23, 24.43], [-0.39, 1.19, 25.12], [-0.35, 5.59, 24.68], [5.81, 8.73, 24.37], [8.83, 1.83, 25.63], [6.02, 6.89, 25.28], [8.55, 3.7, 26.33], [-3.26, 6.77, 26.23], [4.29, 9.6, 26.02], [2.82, 7.81, 25.74], [8.03, 0.43, 26.86], [4.35, 6.9, 26.77], [5.23, 8.53, 27.81], [3.9, 5.25, 27.67], [2.9, 5.9, 48.67], [-0.01, 2.67, 48.67], [1.44, 4.28, 47.68], [-1.33, 6.92, 47.79], [3.27, 2.99, 46.75], [-0.38, 5.58, 46.75], [2.34, 5.57, 45.76], [0.55, 3.01, 45.76], [4.21, 4.29, 44.82], [1.45, 1.65, 44.75], [2.86, 2.52, 43.78], [0.03, 6.06, 43.79], [0.06, 3.43, 42.9], [2.83, 5.15, 42.9], [-1.32, 6.92, 41.88], [1.45, 4.29, 41.9], [0.51, 5.62, 40.87], [2.38, 2.96, 40.87], [-0.39, 2.96, 39.99], [3.28, 5.62, 39.99], [1.45, 6.92, 38.98], [-1.32, 4.29, 38.96], [0.06, 5.15, 37.96], [2.82, 3.43, 37.96], [2.82, 6.06, 37.08], [0.06, 2.52, 37.08], [1.45, 4.29, 36.06], [-1.32, 6.92, 36.08], [3.28, 2.98, 35.05], [-0.39, 5.59, 35.05], [2.34, 5.6, 34.16], [0.56, 2.98, 34.14], [4.17, 4.29, 33.16], [1.46, 1.63, 33.08], [2.86, 2.55, 32.15], [-0.02, 6.1, 32.15], [0.04, 3.39, 31.2], [2.74, 5.23, 31.26], [-1.44, 6.94, 30.23], [1.39, 4.35, 30.18], [0.21, 5.5, 29.26], [2.49, 3.08, 29.3], [-2.64, 5.9, 48.67], [5.52, 2.67, 48.67], [6.98, 4.28, 47.68], [4.21, 6.92, 47.79], [8.81, 2.99, 46.75], [5.16, 5.58, 46.75], [7.88, 5.57, 45.76], [6.09, 3.01, 45.76], [-1.32, 4.29, 44.82], [6.98, 1.65, 44.75], [8.39, 2.52, 43.78], [5.57, 6.06, 43.79], [5.59, 3.43, 42.9], [-2.71, 5.15, 42.9], [4.21, 6.92, 41.88], [6.98, 4.29, 41.9], [6.05, 5.62, 40.87], [7.91, 2.96, 40.87], [5.15, 2.96, 39.99], [-2.25, 5.62, 39.99], [6.98, 6.92, 38.98], [4.21, 4.29, 38.96], [5.6, 5.15, 37.96], [8.36, 3.43, 37.96], [-2.71, 6.06, 37.08], [5.6, 2.52, 37.08], [6.98, 4.29, 36.06], [4.21, 6.92, 36.08], [8.82, 2.98, 35.05], [5.15, 5.59, 35.05], [7.93, 5.6, 34.18], [6.06, 3.03, 34.12], [-1.29, 4.27, 33.17], [6.98, 1.65, 33.15], [8.37, 2.52, 32.18], [5.54, 6.08, 32.25], [5.42, 3.56, 31.04], [-2.65, 5.18, 31.34], [4.22, 6.9, 30.33], [6.99, 4.4, 30.29], [6.43, 6.05, 29.56], [7.95, 3.07, 29.36], [2.9, 0.63, 48.67], [5.52, 7.94, 48.67], [-4.09, 9.55, 47.68], [9.74, 1.65, 47.79], [-2.26, 8.26, 46.75], [10.69, 0.31, 46.75], [2.34, 0.3, 45.76], [6.09, 8.28, 45.76], [-1.32, 9.55, 44.82], [6.98, 6.92, 44.75], [-2.68, 7.79, 43.78], [0.03, 0.79, 43.79], [5.59, 8.69, 42.9], [-2.71, 10.42, 42.9], [9.75, 1.65, 41.88], [-4.09, 9.55, 41.9], [0.51, 0.35, 40.87], [-3.16, 8.22, 40.87], [5.15, 8.22, 39.99], [3.28, 0.35, 39.99], [1.45, 1.65, 38.98], [4.21, 9.55, 38.96], [-5.47, 10.42, 37.96], [-2.71, 8.69, 37.96], [2.82, 0.79, 37.08], [5.6, 7.78, 37.08], [-4.09, 9.55, 36.06], [9.75, 1.65, 36.08], [-2.25, 8.25, 35.05], [10.68, 0.32, 35.05], [2.36, 0.33, 34.17], [6.06, 8.27, 34.16], [-1.34, 9.57, 33.16], [6.99, 6.92, 33.17], [-2.76, 7.85, 32.13], [-0.02, 0.83, 32.16], [5.56, 8.7, 31.22], [2.74, 0.04, 31.34], [9.7, 1.68, 30.25], [-4.1, 9.6, 30.28], [0.38, 0.34, 29.29], [-2.81, 8.65, 29.28], [8.43, 0.63, 48.67], [-0.01, 7.94, 48.67], [1.44, 9.55, 47.68], [4.21, 1.65, 47.79], [3.27, 8.26, 46.75], [5.16, 0.31, 46.75], [7.88, 0.3, 45.76], [0.55, 8.28, 45.76], [4.21, 9.55, 44.82], [1.45, 6.92, 44.75], [2.86, 7.79, 43.78], [5.57, 0.79, 43.79], [0.06, 8.69, 42.9], [2.83, 10.42, 42.9], [4.21, 1.65, 41.88], [1.45, 9.55, 41.9], [6.05, 0.35, 40.87], [2.38, 8.22, 40.87], [-0.39, 8.22, 39.99], [8.82, 0.35, 39.99], [6.98, 1.65, 38.98], [-1.32, 9.55, 38.96], [0.06, 10.42, 37.96], [2.82, 8.69, 37.96], [8.36, 0.79, 37.08], [0.06, 7.78, 37.08], [1.45, 9.55, 36.06], [4.21, 1.65, 36.08], [3.28, 8.25, 35.05], [5.15, 0.32, 35.05], [7.9, 0.31, 34.16], [0.52, 8.27, 34.14], [4.21, 9.56, 33.17], [1.42, 6.91, 33.11], [2.84, 7.81, 32.19], [5.53, 0.87, 32.16], [-0.04, 8.68, 31.21], [2.82, 10.46, 31.21], [4.17, 1.65, 30.23], [1.41, 9.54, 30.26], [5.91, 0.29, 29.31], [2.43, 8.23, 29.36]], "largest_force_eV_per_A": 0.048}, "notes_on_the_results": {"warnings": ["TiP₂S₆'s bare levels, and so the dipole, are those of its partly filled plane, and may be far from a real surface's. So may the line-up, where the crystals hardly bond.", "The joined cell has rearranged, moving an atom of Ti in TiP₂S₆ by 1.6 Å, and another search could end elsewhere.", "Alone, the slab of TiP₂S₆ has rearranged, moving an atom of Ti by 1.5 Å, much as in the joined cell. Its bare levels are that slab's, and the work is measured against it."]}, "run_times": ["structure search with the learned potential PET-MAD and D3 (258 atoms): 754 s on 16 vCPUs (AMD EPYC).", "r²SCAN+rVV10 potentials and edges of a bulk crystal in our DFT code, 2 runs (12 to 18 atoms): 11 to 48 s each on 16 vCPUs (Intel Xeon).", "HSE06 band edges of a bulk crystal in our DFT code, 2 runs (12 to 18 atoms): 19 to 22 s each on 16 vCPUs (AMD EPYC).", "r²SCAN+rVV10 relaxation of a slab in our DFT code, 3 runs (90 to 258 atoms): 59 to 587 s each on 16 vCPUs (AMD EPYC, Intel Xeon).", "r²SCAN+rVV10 single point of a slab in our DFT code, 3 runs (90 to 258 atoms): 26 to 319 s each on 16 vCPUs (AMD EPYC, Intel Xeon)."]}